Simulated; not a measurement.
{"series": "The clean faces of PdAl in P2_13 (198)", "what_changes": "the face and its ending", "about": "These values are gathered from the members' own records, and the series may have further members that aren't given here. A pair of members is compared in the methods that have both. The methods disagree on it if two put it in opposite orders, each by more than any stated margin, and it's otherwise too close to tell if one is within that margin. Signs are counted likewise. A percentage is null where the mean size is within the margin. Agreement between methods doesn't show that they're right.", "quantities": [{"quantity": "the surface energy, in J/m²", "methods_and_checks": ["Plane-wave PAW DFT, with no Hubbard U or spin–orbit coupling. rev-vdW-DF2 made the structures, and the other functionals are single points on those. Each energy had a search for lower electronic states, and is extrapolated to no smearing. optB88-vdW is close kin to rev-vdW-DF2, so their agreement shows little, and RPBE has no dispersion, which leaves layered and molecular crystals strained or unbound. Each slab is at least 12 Å thick, with the same ending on both sides and its middle held, and was shaken and relaxed in the face's smallest cell, so no larger reconstruction was searched. optB88-vdW and RPBE have spin on a slab only where rev-vdW-DF2 found a moment. Only up to nine faces with the smallest cells were tried, and none whose two sides can't be alike. Surface energies are at the middle of the range of chemical potentials, whose limits are where the film lies beside its neighbours among the solids that were calculated, by each functional's static energies. The indices are those of a cell with sides of 4.885, 4.885 and 4.885 Å. These surface energies and work functions haven't been checked against measurements."], "members": [{"member": "(100), ending 2, whose outer planes as cut, with their depths in Å, are AlPd 0.0; AlPd 1.0; Pd 2.4; Al 2.5", "rev-vdW-DF2": 1.58, "r²SCAN+rVV10": 1.77, "optB88-vdW": 1.46, "RPBE": 1.22}, {"member": "(210), ending 4, whose outer planes as cut, with their depths in Å, are AlPd 0.0; Pd 0.2; Al 0.3; Al 0.4", "rev-vdW-DF2": 1.7, "r²SCAN+rVV10": 1.92, "optB88-vdW": 1.58, "RPBE": 1.32}, {"member": "(201), ending 1, whose outer planes as cut, with their depths in Å, are Al 0.0; Al 0.4; Al 0.7; Pd 0.9", "rev-vdW-DF2": 1.78, "r²SCAN+rVV10": 2.01, "optB88-vdW": 1.66, "RPBE": 1.47}, {"member": "(110), ending 6, whose outer planes as cut, with their depths in Å, are Al 0.0; Al 0.4; AlPd 1.1; Pd 1.8", "rev-vdW-DF2": 1.83, "r²SCAN+rVV10": 2.05, "optB88-vdW": 1.73, "RPBE": 1.55}, {"member": "(110), ending 1, whose outer planes as cut, with their depths in Å, are Al 0.0; AlPd 0.7; Pd 1.4; Pd 1.7", "rev-vdW-DF2": 1.84, "r²SCAN+rVV10": 2.1, "optB88-vdW": 1.71, "RPBE": 1.51}, {"member": "(201), ending 8, whose outer planes as cut, with their depths in Å, are Al 0.0; Al 0.3; Al 0.7; Al 1.0", "rev-vdW-DF2": 1.86, "r²SCAN+rVV10": 2.09, "optB88-vdW": 1.76, "RPBE": 1.59}, {"member": "(201), ending 7, whose outer planes as cut, with their depths in Å, are Pd 0.0; Al 0.2; Al 0.5; Al 0.9", "rev-vdW-DF2": 1.88, "r²SCAN+rVV10": 2.12, "optB88-vdW": 1.77, "RPBE": 1.56}, {"member": "(110), ending 5, whose outer planes as cut, with their depths in Å, are AlPd 0.0; Al 0.7; Al 1.1; AlPd 1.7", "rev-vdW-DF2": 1.91, "r²SCAN+rVV10": 2.17, "optB88-vdW": 1.8, "RPBE": 1.59}, {"member": "(110), ending 4, whose outer planes as cut, with their depths in Å, are Pd 0.0; AlPd 0.7; Al 1.4; Al 1.8", "rev-vdW-DF2": 1.92, "r²SCAN+rVV10": 2.18, "optB88-vdW": 1.79, "RPBE": 1.52}, {"member": "(201), ending 6, whose outer planes as cut, with their depths in Å, are Pd 0.0; Pd 0.2; Al 0.4; Al 0.7", "rev-vdW-DF2": 1.97, "r²SCAN+rVV10": 2.2, "optB88-vdW": 1.85, "RPBE": 1.61}, {"member": "(110), ending 2, whose outer planes as cut, with their depths in Å, are AlPd 0.0; Pd 0.7; Pd 1.0; AlPd 1.7", "rev-vdW-DF2": 1.98, "r²SCAN+rVV10": 2.21, "optB88-vdW": 1.82, "RPBE": 1.53}, {"member": "(201), ending 5, whose outer planes as cut, with their depths in Å, are Pd 0.0; Pd 0.4; Pd 0.6; Al 0.8", "rev-vdW-DF2": 2.0, "r²SCAN+rVV10": 2.24, "optB88-vdW": 1.86, "RPBE": 1.57}, {"member": "(201), ending 2, whose outer planes as cut, with their depths in Å, are Al 0.0; Al 0.3; Pd 0.5; Pd 0.7", "rev-vdW-DF2": 2.02, "r²SCAN+rVV10": 2.26, "optB88-vdW": 1.88, "RPBE": 1.64}, {"member": "(201), ending 3, whose outer planes as cut, with their depths in Å, are Al 0.0; Pd 0.2; Pd 0.4; Pd 0.8", "rev-vdW-DF2": 2.06, "r²SCAN+rVV10": 2.29, "optB88-vdW": 1.91, "RPBE": 1.63}, {"member": "(210), ending 3, whose outer planes as cut, with their depths in Å, are AlPd 0.0; AlPd 1.5; Pd 1.7; Al 1.8", "rev-vdW-DF2": 2.06, "r²SCAN+rVV10": 2.3, "optB88-vdW": 1.92, "RPBE": 1.67}, {"member": "(100), ending 1, whose outer planes as cut, with their depths in Å, are AlPd 0.0; AlPd 1.5; Al 2.4; Pd 2.5", "rev-vdW-DF2": 2.09, "r²SCAN+rVV10": 2.35, "optB88-vdW": 1.95, "RPBE": 1.71}, {"member": "(210), ending 1, whose outer planes as cut, with their depths in Å, are Pd 0.0; Al 0.1; Al 0.2; Pd 0.3", "rev-vdW-DF2": 2.09, "r²SCAN+rVV10": 2.34, "optB88-vdW": 1.95, "RPBE": 1.7}, {"member": "(110), ending 3, whose outer planes as cut, with their depths in Å, are Pd 0.0; Pd 0.3; AlPd 1.0; Al 1.7", "rev-vdW-DF2": 2.11, "r²SCAN+rVV10": 2.34, "optB88-vdW": 1.95, "RPBE": 1.62}, {"member": "(201), ending 4, whose outer planes as cut, with their depths in Å, are Pd 0.0; Pd 0.2; Pd 0.6; Pd 0.8", "rev-vdW-DF2": 2.13, "r²SCAN+rVV10": 2.35, "optB88-vdW": 1.97, "RPBE": 1.64}, {"member": "(210), ending 2, whose outer planes as cut, with their depths in Å, are Al 0.0; Pd 0.1; AlPd 0.3; AlPd 1.8", "rev-vdW-DF2": 2.32, "r²SCAN+rVV10": 2.59, "optB88-vdW": 2.17, "RPBE": 1.93}], "agreement": {"margin": 0.03, "all methods": {"on_each_member's_sign": {"agree": 20, "disagree": 0}, "on_each_pair's_order": {"agree": 135, "disagree": 9, "too_close_to_tell": 46}}, "r²SCAN+rVV10 against rev-vdW-DF2": {"on_each_member's_sign": {"agree": 20, "disagree": 0}, "on_each_pair's_order": {"agree": 164, "disagree": 0, "too_close_to_tell": 26}, "mean_difference": 0.237, "mean_absolute_difference_as_percent_of_the_mean_size": 12.1, "mean_absolute_difference_in_changes_between_members_as_percent_of_their_mean_size": 11.0}, "optB88-vdW against rev-vdW-DF2": {"on_each_member's_sign": {"agree": 20, "disagree": 0}, "on_each_pair's_order": {"agree": 162, "disagree": 0, "too_close_to_tell": 28}, "mean_difference": -0.132, "mean_absolute_difference_as_percent_of_the_mean_size": 6.7, "mean_absolute_difference_in_changes_between_members_as_percent_of_their_mean_size": 11.6}, "RPBE against rev-vdW-DF2": {"on_each_member's_sign": {"agree": 20, "disagree": 0}, "on_each_pair's_order": {"agree": 137, "disagree": 7, "too_close_to_tell": 46}, "mean_difference": -0.377, "mean_absolute_difference_as_percent_of_the_mean_size": 19.3, "mean_absolute_difference_in_changes_between_members_as_percent_of_their_mean_size": 37.2}}}]}